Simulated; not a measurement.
{"series": "Pairs of Ga on a site of Si with a defect on a site of Si in silicon, at the charge +1", "what_changes": "the partner", "about": "These values are gathered from the members' own records, and the series may have further members that aren't given here. A pair of members is compared in the methods that have both. The methods disagree on it if two put it in opposite orders, each by more than any stated margin, and it's otherwise too close to tell if one is within that margin. Signs are counted likewise. A percentage is null where the mean size is within the margin. Agreement between methods doesn't show that they're right.", "quantities": [{"quantity": "the relaxation volume with the Fermi level tied to the conduction band's edge, in Å³", "methods_and_checks": ["Plane-wave PAW DFT, from supercells' stresses, with each method on its own lattice. Against measurements, and as a share of their mean size, HSE06 missed the volumes of 12 dopants in Si, Ge, GaAs and diamond by 20% on average, the pressure shifts of 16 levels in Si, Ge, GaAs and InP by 19%, and the traceless dipoles of 6 defects in Si and diamond by 26%, with every clear sign right. Most of those levels' shifts are largely the band's own. No other host was checked, and so no oxide or nitride."], "members": [{"member": "Au on a site of Si", "HSE06": 4.3, "DD-r²SCAN": 3.5, "r²SCAN": 3.3}, {"member": "Pt on a site of Si", "HSE06": -0.7, "DD-r²SCAN": -1.1, "r²SCAN": -1.1}, {"member": "S on a site of Si", "HSE06": 0.1, "DD-r²SCAN": -0.2, "r²SCAN": -0.2}, {"member": "Se on a site of Si", "HSE06": 5.4, "DD-r²SCAN": 5.1, "r²SCAN": 5.2}, {"member": "Sn on a site of Si", "HSE06": 12.5, "DD-r²SCAN": 11.9, "r²SCAN": 11.9}, {"member": "Te on a site of Si", "HSE06": 13.2, "DD-r²SCAN": 13.0, "r²SCAN": 13.1}, {"member": "a vacancy of Si", "HSE06": -6.3, "DD-r²SCAN": -6.3, "r²SCAN": -6.7}], "agreement": {"margin": 0.7, "all methods": {"on_each_member's_sign": {"agree": 5, "disagree": 0, "too_close_to_tell": 2}, "on_each_pair's_order": {"agree": 20, "disagree": 0, "too_close_to_tell": 1}}, "DD-r²SCAN against HSE06": {"on_each_member's_sign": {"agree": 5, "disagree": 0, "too_close_to_tell": 2}, "on_each_pair's_order": {"agree": 20, "disagree": 0, "too_close_to_tell": 1}, "mean_difference": -0.371, "mean_absolute_difference_as_percent_of_the_mean_size": 6.1, "mean_absolute_difference_in_changes_between_members_as_percent_of_their_mean_size": 3.7}, "r²SCAN against HSE06": {"on_each_member's_sign": {"agree": 5, "disagree": 0, "too_close_to_tell": 2}, "on_each_pair's_order": {"agree": 20, "disagree": 0, "too_close_to_tell": 1}, "mean_difference": -0.429, "mean_absolute_difference_as_percent_of_the_mean_size": 7.1, "mean_absolute_difference_in_changes_between_members_as_percent_of_their_mean_size": 4.0}}}]}